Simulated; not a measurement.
{"formula": "La2MgIr5B2", "space_group": "P4/mbm", "property": "Bader charges", "method": {"name": "r²SCAN, with Bader's analysis of the density", "program": "our DFT code", "known_error": "In our tests on over 100 crystals, our DFT code's and VASP's mean charges of an element differed by 0.01 e in the median, and by about 0.3 e at most, in perchlorates, where our DFT code's match a calculation with all the electrons."}, "notes": ["Sites are numbered by element in the order of the structure's list, and are given only where an element's atoms differ by 0.05 e or more.", "A Bader charge is not an oxidation state: in a salt it's usually smaller, and in an alloy it also counts how the atoms share the space.", "Our own script averages the atoms' charges, and gives any maximum of the density on a bond between two like atoms of a non-metal or metalloid to those atoms.", "Electrons between the atoms, as in an electride, count as an atom's unless the density has a maximum there.", "The values leave out spin–orbit coupling."], "values": {"mean_charges_e": {"La": 1.48, "Mg": 1.6, "Ir": -0.94, "B": 0.06}, "charges_of_unlike_sites_e": {"Ir1": -0.5, "Ir2": -1.05}, "mean_basin_volumes_Å3": {"La": 17.1, "Mg": 5.7, "Ir": 20.9, "B": 7.0}}, "structure": {"cell": {"a": 10.046, "c": 3.137}, "sites": [["La", "4g", 0.18, 0.68, 0], ["Mg", "2a", 0, 0, 0], ["Ir", "2c", 0, 0.5, 0.5], ["Ir", "8j", 0.0675, 0.2315, 0.5], ["B", "4g", 0.3808, 0.8808, 0]], "relaxed_in": "r²SCAN", "starting_structure": "a guess, made by putting other elements into a known structure and scaling its cell"}, "ground_state": {"method": "r²SCAN", "program": "our DFT code", "energy_above_hull_meV_per_atom": 190, "magnetic_order": "none"}, "run_times": {"this_property": ["Our DFT code, r²SCAN single point with Bader charges (20 atoms, 288 k-points): 39 s on 16 vCPUs (Intel Xeon)."]}}